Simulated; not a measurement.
{"series": "Ordered monolayers: R = 11-aminoundecyl; bare Cu(100); 5.26 molecules per nm²", "what_changes": "the head", "about": "These values are gathered from the members' own records, and the series may have further members that aren't given here. A pair of members is compared in the methods that have both. The methods disagree on it if two put it in opposite orders, each by more than any stated margin, and it's otherwise too close to tell if one is within that margin. Signs are counted likewise. A percentage is null where the mean size is within the margin. Agreement between methods doesn't show that they're right.", "quantities": [{"quantity": "the energy of the equation, per molecule, in eV", "methods_and_checks": ["Plane-wave PAW DFT in VASP 6.6.1, at 0 K with no vibrations. rev-vdW-DF2 relaxed the structures, and r²SCAN+rVV10, optB88-vdW and BEEF-vdW are single points on those. These calculations missed our marks against measured monolayers, as their changes of work function are off by 69 to 87%, mostly too negative, and their energies are unchecked. A second, harder search of 55 random layers found a packing over 0.1 eV lower for 3 of them, by up to 0.3 eV (16%). It moved their changes of work function, which depend strongly on the packing, by about 0.14 eV (12%) on average, and by up to 1.6 eV."], "members": [{"member": "R–COOH → RCOO* + ½ H₂", "rev-vdW-DF2": -1.91, "r²SCAN+rVV10": -2.22, "optB88-vdW": -2.44, "BEEF-vdW": -1.31}, {"member": "R–PO(OH)₂ → RPO₃H* + ½ H₂", "note": "A proton has passed between the cell's heads, which hold 0 and 2 acidic H, so the equation gives only their average form.", "rev-vdW-DF2": -2.66, "r²SCAN+rVV10": -3.0, "optB88-vdW": -3.21, "BEEF-vdW": -1.91}, {"member": "R–SH → RS* + ½ H₂", "rev-vdW-DF2": -2.39, "r²SCAN+rVV10": -2.7, "optB88-vdW": -2.76, "BEEF-vdW": -1.68}], "agreement": {"margin": 0.1, "all methods": {"on_each_member's_sign": {"agree": 3, "disagree": 0}, "on_each_pair's_order": {"agree": 3, "disagree": 0}}, "r²SCAN+rVV10 against rev-vdW-DF2": {"on_each_member's_sign": {"agree": 3, "disagree": 0}, "on_each_pair's_order": {"agree": 3, "disagree": 0}, "mean_difference": -0.32, "mean_absolute_difference_as_percent_of_the_mean_size": 13.8, "mean_absolute_difference_in_changes_between_members_as_percent_of_their_mean_size": 4.0}, "optB88-vdW against rev-vdW-DF2": {"on_each_member's_sign": {"agree": 3, "disagree": 0}, "on_each_pair's_order": {"agree": 3, "disagree": 0}, "mean_difference": -0.483, "mean_absolute_difference_as_percent_of_the_mean_size": 20.8, "mean_absolute_difference_in_changes_between_members_as_percent_of_their_mean_size": 24.0}, "BEEF-vdW against rev-vdW-DF2": {"on_each_member's_sign": {"agree": 3, "disagree": 0}, "on_each_pair's_order": {"agree": 3, "disagree": 0}, "mean_difference": 0.687, "mean_absolute_difference_as_percent_of_the_mean_size": 29.6, "mean_absolute_difference_in_changes_between_members_as_percent_of_their_mean_size": 20.0}}}, {"quantity": "the change of work function, in eV", "methods_and_checks": ["Plane-wave PAW DFT in VASP 6.6.1, at 0 K with no vibrations. rev-vdW-DF2 relaxed the structures, and r²SCAN+rVV10, optB88-vdW and BEEF-vdW are single points on those. These calculations missed our marks against measured monolayers, as their changes of work function are off by 69 to 87%, mostly too negative, and their energies are unchecked. A second, harder search of 55 random layers found a packing over 0.1 eV lower for 3 of them, by up to 0.3 eV (16%). It moved their changes of work function, which depend strongly on the packing, by about 0.14 eV (12%) on average, and by up to 1.6 eV."], "members": [{"member": "R–COOH → RCOO* + ½ H₂", "rev-vdW-DF2": -1.78, "r²SCAN+rVV10": -1.82, "optB88-vdW": -1.72, "BEEF-vdW": -1.55}, {"member": "R–PO(OH)₂ → RPO₃H* + ½ H₂", "note": "A proton has passed between the cell's heads, which hold 0 and 2 acidic H, so the equation gives only their average form.", "rev-vdW-DF2": -0.99, "r²SCAN+rVV10": -1.01, "optB88-vdW": -0.92, "BEEF-vdW": -0.79}, {"member": "R–SH → RS* + ½ H₂", "rev-vdW-DF2": -2.47, "r²SCAN+rVV10": -2.51, "optB88-vdW": -2.36, "BEEF-vdW": -2.27}], "agreement": {"margin": 0.3, "all methods": {"on_each_member's_sign": {"agree": 3, "disagree": 0}, "on_each_pair's_order": {"agree": 3, "disagree": 0}}, "r²SCAN+rVV10 against rev-vdW-DF2": {"on_each_member's_sign": {"agree": 3, "disagree": 0}, "on_each_pair's_order": {"agree": 3, "disagree": 0}, "mean_difference": -0.0333, "mean_absolute_difference_as_percent_of_the_mean_size": 1.9, "mean_absolute_difference_in_changes_between_members_as_percent_of_their_mean_size": 1.4}, "optB88-vdW against rev-vdW-DF2": {"on_each_member's_sign": {"agree": 3, "disagree": 0}, "on_each_pair's_order": {"agree": 3, "disagree": 0}, "mean_difference": 0.08, "mean_absolute_difference_as_percent_of_the_mean_size": 4.6, "mean_absolute_difference_in_changes_between_members_as_percent_of_their_mean_size": 3.4}, "BEEF-vdW against rev-vdW-DF2": {"on_each_member's_sign": {"agree": 3, "disagree": 0}, "on_each_pair's_order": {"agree": 3, "disagree": 0}, "mean_difference": 0.21, "mean_absolute_difference_as_percent_of_the_mean_size": 12.0, "mean_absolute_difference_in_changes_between_members_as_percent_of_their_mean_size": 2.0}}}]}